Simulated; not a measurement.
{"material": "Pnma ZrPtGe(001) on R-3m Ba₂NF(0001)", "family": "metals on semiconductors and insulators", "design": {"substrate": "Ba2NF", "film": "ZrPtGe", "fit": 1}, "method": "One abrupt interface between two stoichiometric slabs in vacuum, at 0 K, with the film strained to the substrate. Indices are on the axes of each space group's standard setting. Each crystal was relaxed beforehand in r²SCAN+rVV10 in VASP. The learned potential PET-MAD ranked its faces and endings, and with D3 chose the arrangement, and but for magnetic metals and some other magnets set the film's thinning and inner displacements and each slab's far face, which DFT holds as they are. r²SCAN+rVV10 in our DFT code (PAW, 480 eV, dipole correction) relaxed up to 6 Å on each side of the interface, and the same atoms of each slab alone, for up to three pairs of endings. The values are those of the pair with the highest work of separation less the cost of its two cuts, which is the potential's less what the bare slabs gain in DFT. Band edges are those of the unstrained bulk crystals in HSE06, plus any spin–orbit shift from r²SCAN in VASP, lined up by the atoms' potentials in each slab's middle, and followed to the interface along any field there.", "check_against_measurements": {"summary": "The barriers were compared with published measurements on 249 pairs, whatever face was measured and with a pair's two barriers related by its measured gap, and were 0.45 eV off for electrons and 0.53 for holes (root mean square), with the largest misses on wide gaps. Their differences between two substrates under one metal beat predicting none, though for electrons only narrowly without the gaps of over 5 eV, but those between two metals on one substrate didn't: they were 0.44 eV off against 0.38, though 70% of those measured at 0.2 eV or more had the right sign. The works were compared with those of 62 pairs, mostly from liquid drops on ceramics or glass and then raised by 28% (the median by which the solid metals' calculated surface energies exceed their liquids' measured surface tensions), and were 0.76 J/m² too high on average, most of all on nitrides, SiC and diamond, and their differences were worse than predicting none (1.04 against 0.54 J/m²). The dipole is unchecked. Where two metals' barriers were calculated to differ by 0.65 eV or more, the measured difference was typically a third of that, so a ranking of metals is the calculation's, and may not hold in real contacts. The 25 electron barriers that were calculated at 0.6 eV or less, with 1.5 eV or more for holes, were 0.5 eV too low on average. About a fifth of the library was added after this comparison: most of its magnets, ordered alloys and semimetals, every crystal of over 24 atoms, and those with Pr, Nd or a noble gas. Eleven electron barriers with those metals, seven of them Cr's, were then 0.77 eV off, or 0.43 without Cr on BN, which was 2.2 eV too low. Three more were stopped unfinished.", "properties": {"electron barrier": {"bar": "missed, with an error in a change of substrate of 0.63 eV, against a bar of 0.40 and 1.31 for predicting no change", "least_change_taken_as_resolved": "0.65 eV"}, "hole barrier": {"bar": "missed, with an error in a change of substrate of 0.80 eV, against a bar of 0.40 and 1.71 for predicting no change", "least_change_taken_as_resolved": "0.8 eV"}}, "failed": {"a barrier's change between two metals on one substrate": "an error of 0.44 eV, against a bar of 0.40 and 0.38 for predicting no change", "work of separation": "an error in a change of 1.04 J/m², against a bar of 0.45 and 0.54 for predicting no change"}}, "known_limit": "Against measurements of liquid metals on crystals with a gap, this method's works of separation did worse than predicting no change. They are those of ideal, clean faces, and can be many times the measured ones, above all on diamond, SiC and nitrides. Our DFT code often warns that a k-mesh, which is shifted off Γ, lacks the crystal's symmetry. For 107 bulk crystals with that warning, the HSE06 gaps were within 0.1 eV of VASP's. Its effect on the slabs is untested.", "warnings": ["Nothing tests how far the two crystals would react in time, or whether this interface could be grown. Other faces, endings or oxygen contents can give very different values."], "caution": "Some of these results are doubtful; see the notes after them.", "substrate": {"formula": "Ba2NF", "space_group": "R-3m", "lattice_lengths_A": [3.977, 3.977, 19.709], "face": "(0001)", "cells_in_the_ending": 2, "outer_planes_before_relaxing": "F, Ba₂ at 1.8 Å", "on_the_relaxed_bare_face": "each element's outermost atom lies at a depth of 0.0 Å for F, 1.2 Å for Ba and 2.7 Å for N", "hse06_gap_eV": 1.84, "r2scan_rvv10_gap_without_spin_orbit_coupling_eV": 1.1, "spin_orbit_coupling_included": true, "bare_ionisation_energy_eV": 3.39, "bare_electron_affinity_eV": 1.55}, "film": {"formula": "ZrPtGe", "space_group": "Pnma", "lattice_lengths_A": [6.677, 3.977, 7.685], "face": "(001)", "cells_in_the_ending": 1, "outer_planes_before_relaxing": "Ge, Zr at 0.5 Å, Zr at 1.5 Å, Ge at 2.0 Å", "on_the_relaxed_bare_face": "each element's outermost atom lies at a depth of 0.0 Å for Ge, 0.6 Å for Zr and 2.5 Å for Pt", "note": "The lattice lengths are the unstrained crystal's, and the bare levels the strained film's.", "bare_work_function_eV": 4.04}, "fit": "1 cell of ZrPtGe(001) on 2 of Ba₂NF(0001), with [010] along [11-20], in 27.4 Å² and 50 atoms; the film is strained by +3.2% and +0.0% in the plane and −1.0% along its normal", "values": {"electron_barrier_eV": 1.21, "hole_barrier_eV": 0.63, "work_of_separation_J_per_m2": 1.54, "shortest_distance_across_A": 2.09, "interface_dipole_eV": 1.27}, "standard_errors": {"work_of_separation_J_per_m2": 0.01, "electron_barrier_eV": 0.01, "hole_barrier_eV": 0.01, "interface_dipole_eV": 0.21, "shortest_distance_across_A": 0.01}, "definitions": {"electron_barrier_eV": "The substrate's conduction edge less the Fermi level.", "hole_barrier_eV": "The Fermi level less the substrate's valence edge.", "work_of_separation_J_per_m2": "The energy to part the interface into two relaxed slabs, with the film still strained.", "shortest_distance_across_A": "The shortest distance between an atom of the substrate and one of the film.", "interface_dipole_eV": "How far joining raises the film's levels against the substrate's, from where a common vacuum level puts them.", "standard_errors": "Rough allowances for tied endings, a field in a slab, charge in r²SCAN's bands or a semimetal's gap on the k-mesh. They aren't statistical, and leave out the method's own error."}, "search": ["the learned potential PET-MAD, with D3's dispersion, relaxed 48 placings of 3 pairs of endings, and has a work of separation of 1.58 J/m² for this one", "Ba₂NF(0001) is made neutral by a partly filled outer plane, and ends, before relaxing and in 2 cells of its face, in F, Ba₂ at 1.8 Å", "ZrPtGe ends, before relaxing and in one cell of its face, in Ge, Zr at 0.5 Å, Zr at 1.5 Å, Ge at 2.0 Å"], "other_endings": ["in the same DFT with ZrPtGe ending in Pt, Ge at 0.4 Å, Zr at 0.9 Å, Zr at 1.9 Å, which ranks 0.01 J/m² behind: electron barrier 1.24 eV, hole barrier 0.60 eV, dipole +1.69 eV and work of separation 1.51 J/m², with a bare work function of 4.48 eV for ZrPtGe and Zr–F nearest across (its joined cell's furthest atom, of F, moved 0.36 Å)", "in the same DFT with ZrPtGe ending in Pt, Pt at 1.0 Å, Ge at 1.4 Å, Zr at 1.9 Å, which ranks 0.25 J/m² behind: electron barrier 1.24 eV, hole barrier 0.60 eV, dipole +1.91 eV and work of separation 1.28 J/m², with a bare work function of 4.71 eV for ZrPtGe and Zr–F nearest across (its joined cell's furthest atom, of Pt, moved 0.46 Å)", "another pair of endings ties with the first, in this ranking or in the potential's alone, so its values could have come first"], "bonding": "shortest distance across 2.09 Å (Zr–F, the film's atom first); contacts within 1.17 times their covalent radii and 0.7 Å of both atoms' shortest: Zr–F 3.7 per nm² at 2.09 Å, Ge–Ba 7.3 per nm² at 3.59–3.60 Å", "structure": {"cell_A": [[-1.988, 3.444, 0.0], [-5.965, -3.444, 0.0], [0.0, 0.0, 51.2]], "symbols": "F Ba Ba N N Ba Ba F F Ba Ba N N Ba Ba F F Ba Ba N N Ba Ba F F Ba Ba N N Ba Ba F Pt Pt Ge Zr Zr Ge Pt Pt Ge Zr Zr Ge Pt Pt Ge Zr Zr Ge", "substrate_atoms": 32, "positions_from_the_learned_potential_A": [[-2.01, -1.15, 6.79], [-5.93, 1.16, 8.14], [-2.05, 1.11, 8.05], [-3.99, -0.0, 9.54], [-0.01, 0.01, 9.77], [-5.99, -1.16, 11.15], [-1.96, -1.13, 11.11], [-1.99, 1.15, 13.01], [-5.97, 1.15, 13.01], [-3.98, -0.0, 14.79], [-1.99, 3.44, 14.79], [-3.98, 2.3, 16.3], [-5.97, -1.15, 16.3], [-5.97, 1.15, 17.8], [-1.99, 1.15, 17.8], [-1.99, 3.44, 19.58], [-3.98, -0.0, 19.58], [-3.98, 2.3, 21.36], [-5.97, -1.15, 21.36], [-1.99, 1.15, 22.87], [-5.97, 1.15, 22.87], [-3.98, 0.0, 24.37], [-7.95, 0.0, 24.37], [-5.97, -1.15, 26.15], [-3.98, 2.3, 26.15], [-2.0, 1.15, 28.06], [-5.94, 1.15, 28.03], [-0.02, -0.01, 29.54], [-3.96, -0.01, 29.5], [-1.97, -1.13, 31.11], [-5.95, -1.13, 30.98], [-1.95, 1.17, 32.61], [-1.81, 1.24, 44.41], [-5.21, -3.01, 43.63], [-3.83, 2.37, 43.78], [-4.4, -0.26, 43.06], [-1.26, 1.56, 41.91], [-6.49, 0.83, 41.35], [-4.19, 2.17, 41.19], [-4.94, -0.57, 40.05], [-2.7, 0.73, 39.65], [-2.02, 3.42, 39.16], [-4.93, 1.74, 38.11], [-5.64, -0.97, 37.7], [-2.01, 1.13, 37.22], [-7.24, 0.4, 36.35], [-3.62, 2.49, 35.67], [-4.33, -0.22, 35.37], [-1.19, 1.6, 34.5], [-6.48, 0.84, 33.9]], "relaxed_positions_A": [[-2.01, -1.15, 6.79], [-5.93, 1.16, 8.14], [-2.05, 1.11, 8.05], [-3.99, -0.0, 9.54], [-0.01, 0.01, 9.77], [-5.99, -1.16, 11.15], [-1.96, -1.13, 11.11], [-1.99, 1.15, 13.01], [-5.97, 1.15, 13.01], [-3.98, 0.0, 14.79], [-1.99, 3.44, 14.79], [-3.98, 2.3, 16.3], [-5.97, -1.15, 16.3], [-5.97, 1.15, 17.8], [-1.99, 1.15, 17.8], [-1.99, 3.44, 19.58], [-3.98, 0.0, 19.58], [-3.98, 2.3, 21.36], [-5.97, -1.15, 21.36], [-1.99, 1.15, 22.87], [-5.97, 1.15, 22.87], [-3.98, 0.0, 24.37], [-7.95, 0.0, 24.37], [-5.97, -1.15, 26.15], [-3.98, 2.3, 26.15], [-1.97, 1.16, 27.99], [-5.92, 1.17, 27.94], [-0.04, -0.02, 29.54], [-3.97, 0.0, 29.39], [-1.95, -1.13, 31.04], [-5.92, -1.12, 30.93], [-1.98, 1.15, 32.55], [-1.82, 1.24, 44.38], [-5.22, -3.01, 43.6], [-3.85, 2.37, 43.75], [-4.41, -0.26, 43.03], [-1.27, 1.56, 41.88], [-6.5, 0.83, 41.31], [-4.2, 2.16, 41.16], [-4.96, -0.57, 40.02], [-2.71, 0.72, 39.61], [-2.02, 3.42, 39.11], [-4.92, 1.75, 38.04], [-5.62, -0.96, 37.65], [-2.04, 1.12, 37.18], [-7.26, 0.4, 36.33], [-3.61, 2.5, 35.61], [-4.34, -0.21, 35.32], [-1.19, 1.6, 34.43], [-6.52, 0.82, 33.89]], "largest_force_eV_per_A": 0.023}, "notes_on_the_results": {"warnings": ["Ba₂NF's bare levels, and so the dipole, are those of its partly filled plane, and may be far from a real surface's. So may the line-up, where the crystals hardly bond."]}, "run_times": ["structure search with the learned potential PET-MAD and D3 (50 atoms): 142 s on 16 vCPUs (AMD EPYC).", "r²SCAN+rVV10 potentials and edges of a bulk crystal in our DFT code (4 atoms): 5 s on 16 vCPUs (AMD EPYC).", "HSE06 band edges of a bulk crystal in our DFT code (4 atoms): 5 s on 16 vCPUs (AMD EPYC).", "r²SCAN+rVV10 relaxation of a slab in our DFT code, 7 runs (18 to 50 atoms): 40 to 205 s each on 16 vCPUs (Intel Xeon).", "r²SCAN+rVV10 single point of a slab in our DFT code, 7 runs (18 to 50 atoms): 22 to 312 s each on 16 vCPUs (Intel Xeon)."]}